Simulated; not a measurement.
{"subject": "Diffusion of O along the Σ3 (111)[1-10] symmetric tilt boundary of Mo (bcc)", "series": ["Solutes and the host's own atoms diffusing along the Σ3 (111)[1-10] symmetric tilt boundary of Mo (bcc), in which the moving element changes", "Diffusion of O along grain boundaries of Mo (bcc), in which the boundary changes", "Diffusion of O along the Σ3 (111)[1-10] symmetric tilt boundary of metals, in which the host changes"], "method": "Plane-wave PAW r²SCAN, at a cutoff of 540 eV, with no spin–orbit coupling, zero-point energy, tunnelling or entropy. The periodic cell has 120 sites and one defect, 8.9 Å from its images. Its size is fixed, as are the atoms at its second boundary, 13.9 Å away. The perfect crystal's cell has 128 sites, and meshes that are about as dense. A learned potential proposed the defect's forms and the hops between them, some of several atoms at once, within about 4.5 Å of the boundary. An optimiser of ours then relaxed on r²SCAN's forces the forms that might be lowest, and the forms and saddles of the lowest routes, aiming at 0.03 eV/Å, on 6 k-points and with a Gaussian smearing of 0.25 eV. Those runs had no spin. Hops in which atoms pass from site to site in a ring round the cell were left out. Each relaxed hop was traced from end to end, in steps that move no atom by more than about 1 Å, so a short one may have no points but its ends and its top. No frequencies were calculated. Each energy is a single point on 30 k-points, with a search for lower electronic states, extrapolated from a smearing of 0.15 eV. There the program solves a few k-points and interpolates to the rest, and the search's trials take a coarser mesh. The other methods are such single points on r²SCAN's deciding structures, on 30 k-points, scaled to their own volume of Mo: PBEsol (510 eV, lengths × 0.9932) and RPBE (510 eV, lengths × 1.008). Lengths, charges and moments are r²SCAN's. A route is a chain of hops that carries O on without end, at least partly along the named direction, and its migration barrier is its highest point over that defect's lowest form. Each activation energy counts from the lowest state in its own cell, so where the boundary binds the mover it can have a higher one than the crystal and still carry more. An activation energy adds the cost of forming that defect from the lowest state of O in the same cell, with the host's atoms taken from or given to the perfect crystal. O was made to travel only as an interstitial.", "known_errors": "In random cases without a gap, a second search, twice as hard and on another potential, changed the easiest direction's value by 0.03 eV on average (2% of the mean value), and by over 0.1 eV in 4 of 32, and the other direction's by 0.02 eV on average (1% of the mean value), and by over 0.1 eV in 3 of 32. In tests, mostly of metals' grain boundaries, a new search in a cell of about twice the area changed the easiest direction's value by 0.15 eV on average (8% of the mean value), and by over 0.1 eV in 7 of 12, and the other direction's by 0.13 eV on average (6% of the mean value), and by over 0.1 eV in 3 of 11. One ordered boundary or interface at 0 K isn't a real one, which is more disordered and has many routes.", "lab_check": "This sort missed its lab check, of activation energies in metals. Differences between guests in one metal were off by 0.41 eV, or 148% of their measured size. Differences between metals' self-diffusion were off by 0.50 eV, or 54% of their measured size. Most guests' measurements are of the triple product, which includes segregation, and were compared with the route's top over the guest in the perfect crystal. The median of three of our higher-energy boundaries stood for a polycrystal. Each was taken in its easiest direction, though a real polycrystal needs the harder ones too.", "clean_boundary": {"method": "r²SCAN", "crystal": "bcc", "sigma": 3, "disorientation_deg": 60.0, "energy_J_m2": 2.026, "excess_volume_A": 0.26, "work_of_separation_J_m2": 4.41, "roomiest_hole_radius_A": 2.1, "roomiest_hole_radius_in_the_bulk_A": 1.76, "repeat_in_coincidence_cells": 1, "found_by": "A search of 2,861 trials on interatomic potentials, ranked by the learned PET-MAD, varied the grains' slide, the boundary's number of atoms and its repeat, at the crystal's composition. r²SCAN relaxed the lowest candidates, and this is the lowest of those that ended soundly, or the simplest that ties with it. Another form lies within 3% of its energy."}, "doubts": ["Some of these results are doubtful; see the notes after them."], "in_the_perfect_crystal": [{"defect": "O on a site", "searched": {"PET-MAD": {"starts": 5, "forms": 1}, "r²SCAN": {"forms": 1}}, "forms": [{"form": "A", "O": {"neighbours_A": {"Mo": [2.03, 2.18, 2.19, 2.19, 2.19]}, "next_atom_beyond_those_A": 3.43, "Voronoi_volume_A3": 13.4, "from_the_nearest_Mo_site_A": 1.3, "Bader_charge_e": -1.2}, "over_the_lowest_form_eV": {"r²SCAN": 0.0}}], "lowest_form_over_the_lowest_state_of_O_here_eV": {"r²SCAN": 0.33, "PBEsol": 0.28, "RPBE": 0.25}}, {"defect": "O as an interstitial", "searched": {"PET-MAD": {"starts": 22, "forms": 2, "paths": 24}, "r²SCAN": {"forms": 1, "paths": 1, "further_tops_looked_at": 3}}, "forms": [{"form": "A", "O": {"neighbours_A": {"Mo": [1.93, 1.93, 2.19, 2.22, 2.27, 2.31]}, "next_atom_beyond_those_A": 3.49, "Voronoi_volume_A3": 9.8, "Bader_charge_e": -1.29}, "over_the_lowest_form_eV": {"r²SCAN": 0.02}}], "lowest_form_over_the_lowest_state_of_O_here_eV": {"r²SCAN": 0.0, "PBEsol": 0.0, "RPBE": 0.0}, "main_hops": [{"hop": 1, "between_forms": ["A", "A"], "atoms_that_move_A": [["O", 1.63]], "O_at_the_top": {"neighbours_A": {"Mo": [1.95, 1.96, 1.97, 1.97]}, "next_atom_beyond_those_A": 2.86, "Voronoi_volume_A3": 10.2, "Bader_charge_e": -1.24}, "top_over_its_two_ends_eV": {"r²SCAN": [-0.02, -0.02]}, "top_over_the_lowest_form_eV": {"r²SCAN": 0.0}}], "lowest_route_in_any_direction": {"hops_in_a_repeat": 2, "repeat_A": 3.15, "highest_hop": 1, "migration_barrier_eV": {"r²SCAN": 0.02, "PBEsol": 0.07, "RPBE": 0.1}}}], "at_the_boundary": [{"defect": "O on a site", "searched": {"PET-MAD": {"starts": 25, "forms": 12}, "r²SCAN": {"forms": 3}}, "forms": [{"form": "A", "O": {"height_A": 0.1, "neighbours_A": {"Mo": [2.04, 2.11, 2.15, 2.17, 2.19]}, "next_atom_beyond_those_A": 3.41, "Voronoi_volume_A3": 12.7, "from_the_nearest_Mo_site_A": 1.76, "Bader_charge_e": -1.24}, "over_the_lowest_form_eV": {"r²SCAN": 0.0}}], "lowest_form_over_the_lowest_state_of_O_here_eV": {"r²SCAN": 0.64, "PBEsol": 0.65, "RPBE": 0.55}}, {"defect": "O as an interstitial", "searched": {"PET-MAD": {"starts": 121, "forms": 43, "paths": 917}, "r²SCAN": {"forms": 13, "paths": 8, "further_tops_looked_at": 24}}, "forms": [{"form": "A", "O": {"height_A": 0.01, "neighbours_A": {"Mo": [2.12, 2.12, 2.17, 2.17, 2.25, 2.25]}, "next_atom_beyond_those_A": 3.38, "Voronoi_volume_A3": 11.0, "Bader_charge_e": -1.25}, "over_the_lowest_form_eV": {"r²SCAN": 0.0}}, {"form": "B", "O": {"height_A": 0.01, "neighbours_A": {"Mo": [2.11, 2.12, 2.18, 2.18, 2.25, 2.26]}, "next_atom_beyond_those_A": 3.4, "Voronoi_volume_A3": 11.0, "Bader_charge_e": -1.25}, "host_atoms_well_off_their_sites": 1, "over_the_lowest_form_eV": {"r²SCAN": 0.01}}, {"form": "C", "O": {"height_A": 0.01, "neighbours_A": {"Mo": [2.1, 2.14, 2.15, 2.19, 2.24, 2.25]}, "next_atom_beyond_those_A": 3.37, "Voronoi_volume_A3": 11.0, "Bader_charge_e": -1.25}, "over_the_lowest_form_eV": {"r²SCAN": 0.01}}, {"form": "D", "O": {"height_A": 0.0, "neighbours_A": {"Mo": [2.1, 2.14, 2.15, 2.19, 2.25, 2.25]}, "next_atom_beyond_those_A": 3.37, "Voronoi_volume_A3": 11.0, "Bader_charge_e": -1.25}, "over_the_lowest_form_eV": {"r²SCAN": 0.01}}, {"form": "E", "O": {"height_A": 1.16, "neighbours_A": {"Mo": [1.98, 1.99, 2.07, 2.16, 2.18]}, "next_atom_beyond_those_A": 3.25, "Voronoi_volume_A3": 11.2, "Bader_charge_e": -1.23}, "over_the_lowest_form_eV": {"r²SCAN": 0.77}}, {"form": "F", "O": {"height_A": 1.17, "neighbours_A": {"Mo": [1.98, 1.99, 2.07, 2.16, 2.18]}, "next_atom_beyond_those_A": 3.23, "Voronoi_volume_A3": 11.2, "Bader_charge_e": -1.23}, "over_the_lowest_form_eV": {"r²SCAN": 0.78}}, {"form": "G", "O": {"height_A": 1.18, "neighbours_A": {"Mo": [1.97, 1.98, 2.07, 2.15, 2.19]}, "next_atom_beyond_those_A": 3.2, "Voronoi_volume_A3": 11.2, "Bader_charge_e": -1.24}, "over_the_lowest_form_eV": {"r²SCAN": 0.88}}, {"form": "H", "O": {"height_A": 1.17, "neighbours_A": {"Mo": [1.97, 1.98, 2.06, 2.16, 2.19]}, "next_atom_beyond_those_A": 3.2, "Voronoi_volume_A3": 11.2, "Bader_charge_e": -1.24}, "over_the_lowest_form_eV": {"r²SCAN": 0.92}}], "lowest_form_over_the_lowest_state_of_O_here_eV": {"r²SCAN": 0.0, "PBEsol": 0.0, "RPBE": 0.0}, "main_hops": [{"hop": 1, "between_forms": ["C", "A"], "atoms_that_move_A": [["O", 1.66]], "O_at_the_top": {"height_A": 0.15, "neighbours_A": {"Mo": [2.03, 2.05, 2.12]}, "next_atom_beyond_those_A": 2.46, "Voronoi_volume_A3": 11.8, "Bader_charge_e": -1.19}, "top_over_its_two_ends_eV": {"r²SCAN": [0.94, 0.95]}, "top_over_the_lowest_form_eV": {"r²SCAN": 0.95}}, {"hop": 2, "between_forms": ["D", "A"], "atoms_that_move_A": [["O", 1.67]], "O_at_the_top": {"height_A": 0.14, "neighbours_A": {"Mo": [2.03, 2.05, 2.12]}, "next_atom_beyond_those_A": 2.46, "Voronoi_volume_A3": 11.8, "Bader_charge_e": -1.18}, "top_over_its_two_ends_eV": {"r²SCAN": [0.94, 0.96]}, "top_over_the_lowest_form_eV": {"r²SCAN": 0.96}}, {"hop": 3, "between_forms": ["F", "A"], "atoms_that_move_A": [["O", 1.67]], "O_at_the_top": {"height_A": 0.73, "neighbours_A": {"Mo": [1.97, 2.03, 2.04]}, "next_atom_beyond_those_A": 2.43, "Voronoi_volume_A3": 11.9, "Bader_charge_e": -1.21}, "top_over_its_two_ends_eV": {"r²SCAN": [0.42, 1.2]}, "top_over_the_lowest_form_eV": {"r²SCAN": 1.2}}, {"hop": 4, "between_forms": ["E", "A"], "atoms_that_move_A": [["O", 1.67]], "O_at_the_top": {"height_A": 0.71, "neighbours_A": {"Mo": [1.96, 2.02, 2.04]}, "next_atom_beyond_those_A": 2.47, "Voronoi_volume_A3": 12.0, "Bader_charge_e": -1.2}, "top_over_its_two_ends_eV": {"r²SCAN": [0.46, 1.22]}, "top_over_the_lowest_form_eV": {"r²SCAN": 1.22}}, {"hop": 5, "between_forms": ["C", "G"], "atoms_that_move_A": [["O", 1.68]], "O_at_the_top": {"height_A": 0.75, "neighbours_A": {"Mo": [1.97, 2.04, 2.04]}, "next_atom_beyond_those_A": 2.39, "Voronoi_volume_A3": 11.9, "Bader_charge_e": -1.21}, "top_over_its_two_ends_eV": {"r²SCAN": [1.22, 0.35]}, "top_over_the_lowest_form_eV": {"r²SCAN": 1.23}}, {"hop": 6, "between_forms": ["H", "D"], "atoms_that_move_A": [["O", 1.69]], "O_at_the_top": {"height_A": 0.74, "neighbours_A": {"Mo": [1.96, 2.03, 2.04]}, "next_atom_beyond_those_A": 2.41, "Voronoi_volume_A3": 11.9, "Bader_charge_e": -1.21}, "top_over_its_two_ends_eV": {"r²SCAN": [0.35, 1.25]}, "top_over_the_lowest_form_eV": {"r²SCAN": 1.27}}, {"hop": 7, "between_forms": ["F", "G"], "atoms_that_move_A": [["O", 1.98]], "O_at_the_top": {"height_A": 1.34, "neighbours_A": {"Mo": [1.97, 1.99, 2.01, 2.14]}, "next_atom_beyond_those_A": 2.54, "Voronoi_volume_A3": 11.3, "Bader_charge_e": -1.25}, "top_over_its_two_ends_eV": {"r²SCAN": [0.86, 0.76]}, "top_over_the_lowest_form_eV": {"r²SCAN": 1.64}}, {"hop": 8, "between_forms": ["E", "H"], "atoms_that_move_A": [["O", 1.98]], "O_at_the_top": {"height_A": 1.33, "neighbours_A": {"Mo": [1.97, 1.99, 2.01, 2.13]}, "next_atom_beyond_those_A": 2.56, "Voronoi_volume_A3": 11.3, "Bader_charge_e": -1.25}, "top_over_its_two_ends_eV": {"r²SCAN": [0.88, 0.73]}, "top_over_the_lowest_form_eV": {"r²SCAN": 1.65}}], "lowest_route_along_[1-10]": {"hops_in_a_repeat": 4, "repeat_A": {"[1-10]": 4.46, "[11-2]": 0.0}, "highest_hop": 7, "migration_barrier_eV": {"r²SCAN": 1.64, "PBEsol": 1.64, "RPBE": 1.45}}, "lowest_route_along_[11-2]": {"hops_in_a_repeat": 4, "repeat_A": {"[1-10]": 2.23, "[11-2]": 3.86}, "highest_hop": 8, "migration_barrier_eV": {"r²SCAN": 1.65, "PBEsol": 1.64, "RPBE": 1.45}}}], "result": {"in the perfect crystal": {"carried_in_r²SCAN_by": "O as an interstitial", "activation_energy_eV": {"r²SCAN": 0.02, "PBEsol": 0.07, "RPBE": 0.1}}, "along [1-10]": {"carried_in_r²SCAN_by": "O as an interstitial", "activation_energy_eV": {"r²SCAN": 1.64, "PBEsol": 1.64, "RPBE": 1.45}}, "along [11-2]": {"carried_in_r²SCAN_by": "O as an interstitial", "activation_energy_eV": {"r²SCAN": 1.65, "PBEsol": 1.64, "RPBE": 1.45}}, "segregation_energy_eV_negative_if_bound": {"r²SCAN": -2.66, "PBEsol": -2.56, "RPBE": -2.37}, "easiest_top_over_the_lowest_state_in_the_perfect_crystal_eV": {"r²SCAN": -1.02, "PBEsol": -0.92, "RPBE": -0.92}, "easiest_direction_less_the_perfect_crystal_eV": {"r²SCAN": 1.62, "PBEsol": 1.57, "RPBE": 1.35}, "agreement": "The methods agree on the sign. In r²SCAN, PBEsol and RPBE the activation energy is higher along the boundary. They span 0.27 eV, or 17% of the largest.", "with_the_segregation_energy_counted": {"about": "That difference plus the segregation energy is the change in the activation energy of the flux of O, while it's dilute and in equilibrium with the perfect crystal. A strongly bound one soon fills its sites, and then gains less.", "easiest_direction_less_the_perfect_crystal_eV": {"r²SCAN": -1.05, "PBEsol": -1.0, "RPBE": -1.02}, "agreement": "The methods agree on the sign. In r²SCAN, PBEsol and RPBE that flux has a lower activation energy along the boundary. They span 0.05 eV, or 5% of the largest."}, "log10_rates": {"about": "The common logarithm of (kT/h) exp(−E/kT), per second, with that activation energy as E. The prefactor is assumed, and entropies and correlation are left out, so it may be off by a few powers of ten.", "at_100_C": {"easiest direction": {"r²SCAN": -9.3, "PBEsol": -9.3, "RPBE": -6.7, "spread": 2.6}, "perfect crystal": {"r²SCAN": 12.6, "PBEsol": 11.9, "RPBE": 11.5, "spread": 1.1}}, "at_400_C": {"easiest direction": {"r²SCAN": 0.9, "PBEsol": 0.9, "RPBE": 2.3, "spread": 1.4}, "perfect crystal": {"r²SCAN": 13.0, "PBEsol": 12.6, "RPBE": 12.4, "spread": 0.6}}}}, "structures": {"of": "O as an interstitial, at the boundary, relaxed in r²SCAN", "cell_A": [[8.9117, 0.0, 0.0], [4.4559, 7.7178, 0.0], [0.0, 0.0, 27.8113]], "boundary_at_z_A": 13.91, "symbols": "Mo Mo Mo Mo Mo Mo Mo Mo Mo Mo Mo Mo Mo Mo Mo Mo Mo Mo Mo Mo Mo Mo Mo Mo Mo Mo Mo Mo Mo Mo Mo Mo Mo Mo Mo Mo Mo Mo Mo Mo Mo Mo Mo Mo Mo Mo Mo Mo Mo Mo Mo Mo Mo Mo Mo Mo Mo Mo Mo Mo Mo Mo Mo Mo Mo Mo Mo Mo Mo Mo Mo Mo Mo Mo Mo Mo Mo Mo Mo Mo Mo Mo Mo Mo Mo Mo Mo Mo Mo Mo Mo Mo Mo Mo Mo Mo Mo Mo Mo Mo Mo Mo Mo Mo Mo Mo Mo Mo Mo Mo Mo Mo Mo Mo Mo Mo Mo Mo Mo Mo O", "lowest_form_A": [[3.34, 1.93, 0.01], [1.06, 0.78, 1.22], [5.52, 3.34, 1.92], [5.62, 3.09, 25.91], [1.17, 0.51, 26.6], [5.57, 5.79, 0.01], [3.29, 4.64, 1.22], [7.74, 7.2, 1.92], [7.85, 6.95, 25.91], [3.4, 4.37, 26.6], [7.8, 1.93, 0.01], [5.51, 0.78, 1.22], [9.97, 3.34, 1.92], [10.08, 3.09, 25.91], [5.63, 0.51, 26.6], [10.03, 5.79, 0.01], [7.74, 4.64, 1.22], [12.2, 7.2, 1.92], [12.31, 6.95, 25.91], [7.85, 4.37, 26.6], [3.29, 2.06, 2.85], [1.06, 0.76, 3.79], [5.52, 3.33, 4.67], [3.29, 2.04, 5.58], [1.07, 0.75, 6.49], [5.52, 3.32, 7.4], [3.3, 2.03, 8.32], [1.07, 0.74, 9.22], [5.53, 3.29, 10.11], [3.3, 2.01, 11.05], [1.09, 0.72, 11.97], [5.56, 3.32, 12.69], [3.38, 1.95, 13.92], [5.63, 3.18, 15.14], [1.15, 0.56, 15.86], [3.38, 1.84, 16.79], [5.62, 3.12, 17.72], [1.16, 0.55, 18.6], [3.39, 1.83, 19.51], [5.62, 3.11, 20.42], [1.16, 0.53, 21.33], [3.39, 1.81, 22.25], [5.62, 3.09, 23.15], [1.16, 0.53, 24.04], [3.4, 1.8, 24.97], [5.52, 5.92, 2.86], [3.29, 4.62, 3.78], [7.75, 7.19, 4.67], [5.52, 5.9, 5.57], [3.29, 4.61, 6.49], [7.75, 7.18, 7.39], [5.52, 5.89, 8.32], [3.29, 4.59, 9.22], [7.76, 7.17, 10.1], [5.52, 5.87, 11.02], [3.31, 4.58, 11.97], [7.68, 7.1, 12.65], [5.56, 5.78, 13.91], [7.76, 6.96, 15.17], [3.38, 4.42, 15.86], [5.6, 5.7, 16.8], [7.85, 6.99, 17.72], [3.38, 4.4, 18.6], [5.61, 5.69, 19.51], [7.84, 6.97, 20.43], [3.39, 4.39, 21.33], [5.62, 5.67, 22.25], [7.85, 6.95, 23.15], [3.39, 4.38, 24.04], [5.62, 5.66, 24.97], [7.74, 2.06, 2.85], [5.52, 0.76, 3.78], [9.97, 3.33, 4.67], [7.75, 2.04, 5.58], [5.52, 0.75, 6.49], [9.98, 3.32, 7.4], [7.75, 2.03, 8.32], [5.53, 0.74, 9.21], [9.99, 3.3, 10.11], [7.76, 2.02, 11.04], [5.57, 0.73, 11.98], [10.0, 3.31, 12.7], [7.8, 1.93, 13.91], [10.09, 3.14, 15.13], [5.64, 0.59, 15.84], [7.84, 1.84, 16.79], [10.07, 3.13, 17.72], [5.62, 0.55, 18.61], [7.84, 1.83, 19.51], [10.07, 3.11, 20.42], [5.62, 0.53, 21.33], [7.85, 1.81, 22.25], [10.08, 3.09, 23.15], [5.62, 0.52, 24.04], [7.85, 1.8, 24.97], [9.97, 5.92, 2.85], [7.75, 4.62, 3.79], [12.2, 7.19, 4.67], [9.97, 5.9, 5.57], [7.75, 4.61, 6.49], [12.21, 7.18, 7.4], [9.98, 5.89, 8.31], [7.75, 4.6, 9.22], [12.21, 7.17, 10.11], [9.98, 5.88, 11.03], [7.76, 4.58, 11.96], [12.26, 7.15, 12.68], [10.07, 5.8, 13.91], [12.32, 7.0, 15.13], [7.84, 4.43, 15.85], [10.06, 5.7, 16.78], [12.29, 6.99, 17.72], [7.84, 4.4, 18.6], [10.07, 5.69, 19.51], [12.3, 6.97, 20.42], [7.85, 4.39, 21.33], [10.07, 5.67, 22.25], [12.3, 6.95, 23.15], [7.85, 4.38, 24.04], [10.08, 5.66, 24.97], [9.2, 7.88, 13.91]], "top_of_the_easiest_route_A": [[3.34, 1.93, 0.01], [1.06, 0.78, 1.22], [5.52, 3.34, 1.92], [5.62, 3.09, 25.91], [1.17, 0.51, 26.6], [5.57, 5.79, 0.01], [3.29, 4.64, 1.22], [7.74, 7.2, 1.92], [7.85, 6.95, 25.91], [3.4, 4.37, 26.6], [7.8, 1.93, 0.01], [5.51, 0.78, 1.22], [9.97, 3.34, 1.92], [10.08, 3.09, 25.91], [5.63, 0.51, 26.6], [10.03, 5.79, 0.01], [7.74, 4.64, 1.22], [12.2, 7.2, 1.92], [12.31, 6.95, 25.91], [7.85, 4.37, 26.6], [3.29, 2.06, 2.85], [1.07, 0.76, 3.78], [5.52, 3.34, 4.66], [3.3, 2.06, 5.56], [1.07, 0.76, 6.48], [5.53, 3.34, 7.39], [3.3, 2.05, 8.3], [1.07, 0.76, 9.21], [5.55, 3.32, 10.1], [3.32, 2.05, 10.98], [1.07, 0.73, 11.94], [5.52, 3.31, 12.69], [3.33, 2.08, 13.66], [5.62, 3.11, 15.15], [1.13, 0.5, 15.87], [3.39, 1.95, 16.88], [5.6, 3.11, 17.74], [1.16, 0.52, 18.6], [3.38, 1.81, 19.54], [5.61, 3.1, 20.44], [1.16, 0.52, 21.34], [3.39, 1.8, 22.26], [5.62, 3.09, 23.16], [1.16, 0.52, 24.04], [3.4, 1.8, 24.98], [5.52, 5.92, 2.85], [3.3, 4.62, 3.78], [7.75, 7.2, 4.67], [5.52, 5.91, 5.57], [3.3, 4.62, 6.48], [7.76, 7.2, 7.38], [5.54, 5.91, 8.3], [3.31, 4.63, 9.2], [7.77, 7.18, 10.06], [5.55, 5.89, 11.03], [3.32, 4.63, 11.91], [7.78, 7.19, 12.56], [5.54, 5.76, 13.91], [7.83, 6.63, 14.94], [3.36, 4.42, 15.86], [5.6, 5.67, 16.79], [7.84, 6.92, 17.74], [3.38, 4.42, 18.63], [5.6, 5.68, 19.52], [7.84, 6.95, 20.43], [3.38, 4.38, 21.34], [5.61, 5.66, 22.25], [7.85, 6.94, 23.16], [3.39, 4.38, 24.04], [5.62, 5.65, 24.98], [7.74, 2.06, 2.85], [5.52, 0.76, 3.78], [9.98, 3.34, 4.66], [7.75, 2.05, 5.57], [5.53, 0.76, 6.48], [9.99, 3.34, 7.39], [7.76, 2.05, 8.31], [5.54, 0.76, 9.2], [9.99, 3.32, 10.1], [7.77, 2.05, 11.05], [5.57, 0.74, 11.95], [10.03, 3.3, 12.7], [7.8, 1.9, 13.92], [10.01, 3.13, 15.17], [5.6, 0.51, 15.85], [7.82, 1.79, 16.81], [10.06, 3.11, 17.75], [5.59, 0.52, 18.6], [7.84, 1.81, 19.52], [10.07, 3.1, 20.44], [5.61, 0.52, 21.34], [7.84, 1.8, 22.26], [10.07, 3.09, 23.16], [5.62, 0.52, 24.04], [7.85, 1.8, 24.98], [9.97, 5.92, 2.85], [7.75, 4.62, 3.78], [12.21, 7.2, 4.66], [9.98, 5.91, 5.57], [7.76, 4.62, 6.48], [12.22, 7.2, 7.39], [9.99, 5.91, 8.3], [7.77, 4.62, 9.21], [12.22, 7.19, 10.08], [10.0, 5.89, 11.03], [7.77, 4.6, 12.0], [12.24, 7.18, 12.68], [10.07, 5.76, 13.9], [12.27, 6.98, 15.14], [7.82, 4.31, 15.88], [10.05, 5.68, 16.8], [12.28, 6.97, 17.73], [7.83, 4.38, 18.63], [10.06, 5.68, 19.52], [12.29, 6.97, 20.43], [7.84, 4.38, 21.34], [10.07, 5.66, 22.26], [12.3, 6.94, 23.16], [7.85, 4.38, 24.04], [10.08, 5.65, 24.98], [3.15, 0.84, 15.24]]}, "notes_on_the_results": {"doubts": ["For O as an interstitial, in the perfect crystal: its path is nearly flat, and in r²SCAN, PBEsol and RPBE the point that the search took for its top lies under its lowest form, so the energies count from that point, and the barrier is the size of their difference."]}, "run_times": ["search for forms and paths on the learned potential PET-MAD, 16 runs (120 to 129 atoms): 1 to 1,736 s each on 8 vCPUs (AMD EPYC, AMD EPYC 9755, Intel Xeon).", "search for forms and paths on the learned potential PET-MAD, 2 runs (120 to 121 atoms): 20 to 3,467 s each on 16 vCPUs (AMD EPYC, AMD EPYC 9755).", "r²SCAN relaxations of forms, paths and saddles in the DFT code, in which at least one calculation stopped for want of memory, 12 runs: 385 to 2,600 s each on 8 vCPUs (AMD EPYC, Intel Xeon).", "r²SCAN relaxations of forms, paths and saddles in the DFT code, 12 runs (120 to 121 atoms): 482 to 1,451 s each on 16 vCPUs (AMD EPYC, Intel Xeon).", "force constants on the learned potential PET-MAD, from which DFT's optimiser starts (120 atoms): 36 s on 8 vCPUs (AMD EPYC 9755).", "r²SCAN relaxations of forms, paths and saddles in the DFT code (120 atoms): 14 s on one H100.", "r²SCAN single point, with a search for lower electronic states, in the DFT code, 20 runs (120 to 129 atoms): 33 to 81 s each on one H100.", "PBEsol stresses of the perfect crystal, for its lattice, in the DFT code (1 atoms): 5 s on 16 vCPUs (AMD EPYC).", "PBEsol single point, with a search for lower electronic states, in the DFT code, 7 runs (120 to 129 atoms): 25 to 43 s each on one H100.", "RPBE stresses of the perfect crystal, for its lattice, in the DFT code (1 atoms): 4 s on 16 vCPUs (AMD EPYC).", "RPBE single point, with a search for lower electronic states, in the DFT code, 6 runs (120 to 129 atoms): 20 to 35 s each on one H100.", "r²SCAN relaxations of forms, paths and saddles in the DFT code, 24 runs (121 to 129 atoms): 367 to 2,592 s each on 8 vCPUs (AMD EPYC, AMD EPYC 9755, Intel Xeon).", "r²SCAN single point, with a search for lower electronic states, in the DFT code (120 atoms): 45 s on one H200.", "PBEsol single point, with a search for lower electronic states, in the DFT code, 3 runs (120 to 128 atoms): 219 to 408 s each on 16 vCPUs (AMD EPYC, Intel Xeon).", "RPBE single point, with a search for lower electronic states, in the DFT code, 4 runs (120 to 129 atoms): 174 to 499 s each on 16 vCPUs (AMD EPYC, Intel Xeon).", "r²SCAN single point, with a search for lower electronic states, in the DFT code (128 atoms): 411 s on 16 vCPUs (Intel Xeon)."]}